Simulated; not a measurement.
{"series": "Diffusion of F as an interstitial along grain boundaries of RuAl (CsCl type)", "what_changes": "the boundary", "about": "These values are gathered from the members' own records, and the series may have further members that aren't given here. A pair of members is compared in the methods that have both. The methods disagree on it if two put it in opposite orders, each by more than any stated margin, and it's otherwise too close to tell if one is within that margin. Signs are counted likewise. A percentage is null where the mean size is within the margin. Agreement between methods doesn't show that they're right.", "quantities": [{"quantity": "migration barrier in the easiest direction, in eV", "methods_and_checks": ["r²SCAN forms and saddles in the DFT code, from a learned potential's search, with the other methods as single points on those structures, scaled to their own lattices. They're at 0 K, with one defect in a small periodic cell. Each migration barrier counts from the lowest state in its own cell, so a boundary that binds the mover can have a higher one than the crystal and still carry more. A migration barrier leaves out the cost of forming the defect. Antisites weren't sought beside a guest, while one of the host's own defects stands for any small group that was found with that atom less or more. Too few measurements could be compared to pass or fail our migration barriers in conducting compounds. The mean error of r²SCAN was 1.56 eV for 3 loosely measured activation energies of guests in films of TiN (205% of their size, with all of ours too high). Such measurements disagree widely, and a film may have open gaps between its grains."], "members": [{"member": "Σ3 (112)[1-10] symmetric tilt boundary", "r²SCAN": 1.03, "PBEsol": 0.83, "RPBE": 0.84}, {"member": "Σ5 (210)[001] symmetric tilt boundary", "r²SCAN": 0.08, "PBEsol": 0.21, "RPBE": 0.14}, {"member": "Σ5 (310)[001] symmetric tilt boundary", "r²SCAN": 0.29, "PBEsol": 0.14, "RPBE": 0.23}, {"member": "Σ7 (321)[-111] symmetric tilt boundary", "note": "For F as an interstitial, at the boundary: its lowest form also has Al of the clean cell over 0.7 Å from any site, as when the guest pushes an atom aside or takes its place.", "r²SCAN": 0.72, "PBEsol": 0.73, "RPBE": 0.68}, {"member": "Σ3 (111)[1-10] symmetric tilt boundary", "r²SCAN": 1.57, "PBEsol": 1.67, "RPBE": 1.48}, {"member": "Σ9 (221)[1-10] symmetric tilt boundary", "r²SCAN": 2.2, "PBEsol": 2.21, "RPBE": 2.08}], "agreement": {"margin": 0.05, "all methods": {"on_each_member's_sign": {"agree": 6, "disagree": 0}, "on_each_pair's_order": {"agree": 14, "disagree": 1}}, "PBEsol against r²SCAN": {"on_each_member's_sign": {"agree": 6, "disagree": 0}, "on_each_pair's_order": {"agree": 14, "disagree": 1}, "mean_difference": -0.0167, "mean_absolute_difference_as_percent_of_the_mean_size": 10.2, "mean_absolute_difference_in_changes_between_members_as_percent_of_their_mean_size": 16.3}, "RPBE against r²SCAN": {"on_each_member's_sign": {"agree": 6, "disagree": 0}, "on_each_pair's_order": {"agree": 15, "disagree": 0}, "mean_difference": -0.0733, "mean_absolute_difference_as_percent_of_the_mean_size": 9.5, "mean_absolute_difference_in_changes_between_members_as_percent_of_their_mean_size": 10.3}}}, {"quantity": "segregation energy of the lowest state, in eV (negative where it's bound)", "methods_and_checks": ["r²SCAN forms and saddles in the DFT code, from a learned potential's search, with the other methods as single points on those structures, scaled to their own lattices. They're at 0 K, with one defect in a small periodic cell. Each migration barrier counts from the lowest state in its own cell, so a boundary that binds the mover can have a higher one than the crystal and still carry more. A migration barrier leaves out the cost of forming the defect. Antisites weren't sought beside a guest, while one of the host's own defects stands for any small group that was found with that atom less or more. Too few measurements could be compared to pass or fail our migration barriers in conducting compounds. The mean error of r²SCAN was 1.56 eV for 3 loosely measured activation energies of guests in films of TiN (205% of their size, with all of ours too high). Such measurements disagree widely, and a film may have open gaps between its grains."], "members": [{"member": "Σ3 (112)[1-10] symmetric tilt boundary", "r²SCAN": -1.39, "PBEsol": -1.29, "RPBE": -1.27}, {"member": "Σ5 (210)[001] symmetric tilt boundary", "r²SCAN": -1.77, "PBEsol": -2.0, "RPBE": -1.82}, {"member": "Σ5 (310)[001] symmetric tilt boundary", "r²SCAN": -2.62, "PBEsol": -2.71, "RPBE": -2.62}, {"member": "Σ7 (321)[-111] symmetric tilt boundary", "note": "For F as an interstitial, at the boundary: its lowest form also has Al of the clean cell over 0.7 Å from any site, as when the guest pushes an atom aside or takes its place.", "r²SCAN": -2.17, "PBEsol": -2.2, "RPBE": -2.08}, {"member": "Σ3 (111)[1-10] symmetric tilt boundary", "r²SCAN": -2.39, "PBEsol": -2.62, "RPBE": -2.42}, {"member": "Σ9 (221)[1-10] symmetric tilt boundary", "r²SCAN": -2.66, "PBEsol": -2.61, "RPBE": -2.5}], "agreement": {"margin": 0.05, "all methods": {"on_each_member's_sign": {"agree": 6, "disagree": 0}, "on_each_pair's_order": {"agree": 13, "disagree": 0, "too_close_to_tell": 2}}, "PBEsol against r²SCAN": {"on_each_member's_sign": {"agree": 6, "disagree": 0}, "on_each_pair's_order": {"agree": 13, "disagree": 0, "too_close_to_tell": 2}, "mean_difference": -0.0717, "mean_absolute_difference_as_percent_of_the_mean_size": 5.6, "mean_absolute_difference_in_changes_between_members_as_percent_of_their_mean_size": 28.0}, "RPBE against r²SCAN": {"on_each_member's_sign": {"agree": 6, "disagree": 0}, "on_each_pair's_order": {"agree": 14, "disagree": 0, "too_close_to_tell": 1}, "mean_difference": 0.0483, "mean_absolute_difference_as_percent_of_the_mean_size": 3.5, "mean_absolute_difference_in_changes_between_members_as_percent_of_their_mean_size": 17.4}}}, {"quantity": "migration barrier in the easiest direction less the perfect crystal's, in eV", "methods_and_checks": ["r²SCAN forms and saddles in the DFT code, from a learned potential's search, with the other methods as single points on those structures, scaled to their own lattices. They're at 0 K, with one defect in a small periodic cell. Each migration barrier counts from the lowest state in its own cell, so a boundary that binds the mover can have a higher one than the crystal and still carry more. A migration barrier leaves out the cost of forming the defect. Antisites weren't sought beside a guest, while one of the host's own defects stands for any small group that was found with that atom less or more. Too few measurements could be compared to pass or fail our migration barriers in conducting compounds. The mean error of r²SCAN was 1.56 eV for 3 loosely measured activation energies of guests in films of TiN (205% of their size, with all of ours too high). Such measurements disagree widely, and a film may have open gaps between its grains."], "members": [{"member": "Σ3 (112)[1-10] symmetric tilt boundary", "r²SCAN": 0.91, "PBEsol": 0.71, "RPBE": 0.74}, {"member": "Σ5 (210)[001] symmetric tilt boundary", "r²SCAN": -0.04, "PBEsol": 0.09, "RPBE": 0.04}, {"member": "Σ5 (310)[001] symmetric tilt boundary", "r²SCAN": 0.17, "PBEsol": 0.02, "RPBE": 0.13}, {"member": "Σ7 (321)[-111] symmetric tilt boundary", "note": "For F as an interstitial, at the boundary: its lowest form also has Al of the clean cell over 0.7 Å from any site, as when the guest pushes an atom aside or takes its place.", "r²SCAN": 0.6, "PBEsol": 0.61, "RPBE": 0.58}, {"member": "Σ3 (111)[1-10] symmetric tilt boundary", "r²SCAN": 1.45, "PBEsol": 1.55, "RPBE": 1.38}, {"member": "Σ9 (221)[1-10] symmetric tilt boundary", "r²SCAN": 2.08, "PBEsol": 2.09, "RPBE": 1.98}], "agreement": {"margin": 0.05, "all methods": {"on_each_member's_sign": {"agree": 4, "disagree": 0, "too_close_to_tell": 2}, "on_each_pair's_order": {"agree": 14, "disagree": 1}}, "PBEsol against r²SCAN": {"on_each_member's_sign": {"agree": 4, "disagree": 0, "too_close_to_tell": 2}, "on_each_pair's_order": {"agree": 14, "disagree": 1}, "mean_difference": -0.0167, "mean_absolute_difference_as_percent_of_the_mean_size": 11.4, "mean_absolute_difference_in_changes_between_members_as_percent_of_their_mean_size": 16.3}, "RPBE against r²SCAN": {"on_each_member's_sign": {"agree": 5, "disagree": 0, "too_close_to_tell": 1}, "on_each_pair's_order": {"agree": 15, "disagree": 0}, "mean_difference": -0.0533, "mean_absolute_difference_as_percent_of_the_mean_size": 9.1, "mean_absolute_difference_in_changes_between_members_as_percent_of_their_mean_size": 10.3}}}, {"quantity": "activation energy of that mover's dilute flux in the easiest direction less the perfect crystal's, in eV (with the segregation energy counted)", "methods_and_checks": ["r²SCAN forms and saddles in the DFT code, from a learned potential's search, with the other methods as single points on those structures, scaled to their own lattices. They're at 0 K, with one defect in a small periodic cell. Each migration barrier counts from the lowest state in its own cell, so a boundary that binds the mover can have a higher one than the crystal and still carry more. A migration barrier leaves out the cost of forming the defect. Antisites weren't sought beside a guest, while one of the host's own defects stands for any small group that was found with that atom less or more. Too few measurements could be compared to pass or fail our migration barriers in conducting compounds. The mean error of r²SCAN was 1.56 eV for 3 loosely measured activation energies of guests in films of TiN (205% of their size, with all of ours too high). Such measurements disagree widely, and a film may have open gaps between its grains."], "members": [{"member": "Σ3 (112)[1-10] symmetric tilt boundary", "r²SCAN": -0.49, "PBEsol": -0.58, "RPBE": -0.53}, {"member": "Σ5 (210)[001] symmetric tilt boundary", "r²SCAN": -1.81, "PBEsol": -1.91, "RPBE": -1.78}, {"member": "Σ5 (310)[001] symmetric tilt boundary", "r²SCAN": -2.45, "PBEsol": -2.69, "RPBE": -2.49}, {"member": "Σ7 (321)[-111] symmetric tilt boundary", "note": "For F as an interstitial, at the boundary: its lowest form also has Al of the clean cell over 0.7 Å from any site, as when the guest pushes an atom aside or takes its place.", "r²SCAN": -1.56, "PBEsol": -1.58, "RPBE": -1.5}, {"member": "Σ3 (111)[1-10] symmetric tilt boundary", "r²SCAN": -0.94, "PBEsol": -1.07, "RPBE": -1.04}, {"member": "Σ9 (221)[1-10] symmetric tilt boundary", "r²SCAN": -0.58, "PBEsol": -0.51, "RPBE": -0.52}], "agreement": {"margin": 0.05, "all methods": {"on_each_member's_sign": {"agree": 6, "disagree": 0}, "on_each_pair's_order": {"agree": 14, "disagree": 1}}, "PBEsol against r²SCAN": {"on_each_member's_sign": {"agree": 6, "disagree": 0}, "on_each_pair's_order": {"agree": 14, "disagree": 1}, "mean_difference": -0.085, "mean_absolute_difference_as_percent_of_the_mean_size": 8.3, "mean_absolute_difference_in_changes_between_members_as_percent_of_their_mean_size": 13.4}, "RPBE against r²SCAN": {"on_each_member's_sign": {"agree": 6, "disagree": 0}, "on_each_pair's_order": {"agree": 14, "disagree": 0, "too_close_to_tell": 1}, "mean_difference": -0.005, "mean_absolute_difference_as_percent_of_the_mean_size": 4.2, "mean_absolute_difference_in_changes_between_members_as_percent_of_their_mean_size": 8.3}}}]}